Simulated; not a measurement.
{"material": "Pnma SrCaGe(100) on P6₃mc MgTe(10-10)", "family": "junctions of semiconductors and insulators", "design": {"substrate": "MgTe", "film": "SrCaGe", "fit": 1}, "method": "One abrupt interface between two stoichiometric slabs in vacuum, at 0 K, with the film strained to the substrate. Indices are on the axes of each space group's standard setting. Each crystal was relaxed beforehand in r²SCAN+rVV10 in VASP. The learned potential PET-MAD ranked its faces and endings, and with D3 chose the arrangement, and but for magnetic metals and some other magnets set the film's thinning and inner displacements and each slab's far face, which DFT holds as they are. r²SCAN+rVV10 in our DFT code (PAW, 480 eV, dipole correction) relaxed up to 6 Å on each side of the interface, and the same atoms of each slab alone, for up to three pairs of endings. The values are those of the pair with the highest work of separation less the cost of its two cuts, which is the potential's less what the bare slabs gain in DFT. Band edges are those of the unstrained bulk crystals in HSE06, plus any spin–orbit shift from r²SCAN in VASP, lined up by the atoms' potentials in each slab's middle, and followed to the interface along any field there.", "check_against_measurements": {"summary": "The valence offsets were compared with published measurements on 103 pairs, whatever face was measured, and the conduction offsets on 40, many of them derived from measured gaps. They were 0.91 and 0.93 eV off (root mean square). Half of the valence offsets were within 0.38 eV, but 19 missed by over 1 eV, and the worst by 3.9 eV. Sorted afterwards, those with a face that is said to be made neutral by a partly filled plane, or with a warning of a field, did no better than predicting no change, and those with a gap of over 6 eV were about 1.2 eV off. The work and the dipole are unchecked. About a fifth of the library was added after this comparison: most of its magnets, ordered alloys and semimetals, every crystal of over 24 atoms, and those with Pr, Nd or a noble gas.", "properties": {"valence offset": {"bar": "missed, with a mean error in a change of 0.92 eV, against a bar of 0.35 and 1.76 for predicting no change", "least_change_taken_as_resolved": "0.95 eV"}, "conduction offset": {"bar": "missed, with a mean error in a change of 0.70 eV, against a bar of 0.35 and 1.42 for predicting no change", "least_change_taken_as_resolved": "0.95 eV"}}}, "warnings": ["Nothing tests how far the two crystals would react in time, or whether this interface could be grown. Other faces, endings or oxygen contents can give very different values."], "caution": "Some of these results are doubtful; see the notes after them.", "substrate": {"formula": "MgTe", "space_group": "P6_3mc", "lattice_lengths_A": [4.554, 4.554, 7.436], "face": "(10-10)", "cells_in_the_ending": 1, "outer_planes_before_relaxing": "MgTe, MgTe at 1.3 Å", "on_the_relaxed_bare_face": "each element's outermost atom lies at a depth of 0.0 Å for Te and 0.9 Å for Mg", "hse06_gap_eV": 3.11, "r2scan_rvv10_gap_without_spin_orbit_coupling_eV": 3.15, "spin_orbit_coupling_included": true, "bare_ionisation_energy_eV": 6.28, "bare_electron_affinity_eV": 3.17}, "film": {"formula": "SrCaGe", "space_group": "Pnma", "lattice_lengths_A": [8.089, 4.923, 9.116], "face": "(100)", "cells_in_the_ending": 1, "outer_planes_before_relaxing": "Sr, Ca at 1.0 Å, Ge₂ at 1.8 Å, Ca at 2.7 Å", "on_the_relaxed_bare_face": "each element's outermost atom lies at a depth of 0.0 Å for Sr, 0.6 Å for Ca and 1.2 Å for Ge", "note": "The lattice lengths are the unstrained crystal's, and the bare levels the strained film's.", "hse06_gap_eV": 0.86, "r2scan_rvv10_gap_without_spin_orbit_coupling_eV": 0.73, "spin_orbit_coupling_included": true, "bare_ionisation_energy_eV": 2.48, "bare_electron_affinity_eV": 1.62}, "fit": "3 cells of SrCaGe(100) on 4 of MgTe(10-10), with [001] along [1-210], in 135.5 Å² and 188 atoms; the film is strained by +0.7% and −0.1% in the plane and −0.1% along its normal", "values": {"valence_offset_eV": 1.86, "conduction_offset_eV": -0.39, "work_of_separation_J_per_m2": 0.84, "shortest_distance_across_A": 2.63, "interface_dipole_eV": -1.94, "alignment": "straddling (type I), with the lower conduction edge in SrCaGe and the higher valence edge in SrCaGe"}, "standard_errors": {}, "definitions": {"valence_offset_eV": "The film's valence edge less the substrate's.", "conduction_offset_eV": "The film's conduction edge less the substrate's.", "work_of_separation_J_per_m2": "The energy to part the interface into two relaxed slabs, with the film still strained.", "shortest_distance_across_A": "The shortest distance between an atom of the substrate and one of the film.", "interface_dipole_eV": "How far joining raises the film's levels against the substrate's, from where a common vacuum level puts them."}, "search": ["the learned potential PET-MAD, with D3's dispersion, relaxed 32 placings, and has a work of separation of 0.91 J/m² for this one", "MgTe ends, before relaxing and in one cell of its face, in MgTe, MgTe at 1.3 Å", "SrCaGe ends, before relaxing and in one cell of its face, in Sr, Ca at 1.0 Å, Ge₂ at 1.8 Å, Ca at 2.7 Å"], "other_endings": [], "bonding": "shortest distance across 2.63 Å (Ge–Mg, the film's atom first); contacts within 1.17 times their covalent radii and 0.7 Å of both atoms' shortest: Ge–Mg 3.0 per nm² at 2.63–2.86 Å, Sr–Te 5.9 per nm² at 3.24–3.64 Å, Sr–Mg 2.2 per nm² at 3.24–3.58 Å, Ca–Te 3.7 per nm² at 3.33–3.49 Å, Ca–Mg 0.7 per nm² at 3.39 Å", "structure": {"cell_A": [[9.109, 0.0, 0.0], [0.0, 14.872, 0.0], [0.0, 0.0, 56.0]], "symbols": "Mg Te Mg Te Mg Te Mg Te Mg Te Mg Te Mg Te Mg Te Mg Te Mg Te Mg Te Mg Te Mg Te Mg Te Mg Te Mg Te Mg Te Mg Te Mg Te Mg Te Mg Te Mg Te Mg Te Mg Te Mg Te Mg Te Mg Te Mg Te Mg Te Mg Te Mg Te Mg Te Mg Te Mg Te Mg Te Mg Te Mg Te Mg Te Mg Te Mg Te Sr Ca Ge Ge Ca Sr Sr Ca Ge Ge Ca Sr Sr Ca Ge Ge Ca Sr Sr Ca Ge Ge Ca Sr Sr Ca Ge Ge Ca Sr Sr Ca Ge Ge Ca Sr Sr Ca Ge Ge Ca Sr Sr Ca Ge Ge Ca Sr Sr Ca Ge Ge Ca Sr Sr Ca Ge Ge Ca Sr Sr Ca Ge Ge Ca Sr Sr Ca Ge Ge Ca Sr Sr Ca Ge Ge Ca Sr Sr Ca Ge Ge Ca Sr Sr Ca Ge Ge Ca Sr Sr Ca Ge Ge Ca Sr Sr Ca Ge Ge Ca Sr Sr Ca Ge Ge Ca Sr", "substrate_atoms": 80, "positions_from_the_learned_potential_A": [[4.56, 14.38, 7.74], [4.55, 4.42, 6.88], [2.28, 3.75, 8.3], [2.28, 0.88, 8.44], [2.28, 14.86, 11.1], [2.28, 4.64, 11.0], [0.0, 3.74, 12.35], [0.0, 0.95, 12.35], [4.55, 0.02, 14.98], [4.55, 4.66, 14.98], [2.28, 3.74, 16.29], [2.28, 0.95, 16.29], [2.28, 0.02, 18.92], [2.28, 4.66, 18.92], [0.01, 3.85, 20.37], [0.01, 1.06, 20.05], [4.18, 14.85, 22.47], [4.39, 4.57, 23.04], [2.01, 3.97, 24.99], [2.08, 1.14, 23.9], [4.56, 6.94, 7.74], [4.55, 11.86, 6.88], [2.28, 11.19, 8.3], [2.28, 8.32, 8.44], [2.28, 7.42, 11.1], [2.28, 12.07, 11.0], [0.0, 11.17, 12.35], [0.0, 8.38, 12.35], [4.55, 7.46, 14.98], [4.55, 12.1, 14.98], [2.28, 11.17, 16.29], [2.28, 8.38, 16.29], [2.28, 7.46, 18.92], [2.28, 12.1, 18.92], [9.1, 11.16, 20.27], [0.03, 8.38, 20.24], [4.67, 7.42, 22.67], [4.29, 12.12, 23.06], [1.96, 11.2, 24.79], [2.53, 8.32, 24.27], [0.0, 14.38, 7.74], [9.11, 4.42, 6.88], [6.83, 3.75, 8.3], [6.83, 0.88, 8.44], [6.83, 14.86, 11.1], [6.83, 4.64, 11.0], [4.55, 3.74, 12.35], [4.55, 0.95, 12.35], [9.11, 0.02, 14.98], [9.11, 4.66, 14.98], [6.83, 3.74, 16.29], [6.83, 0.95, 16.29], [6.83, 0.02, 18.92], [6.83, 4.66, 18.92], [4.54, 3.84, 20.3], [4.54, 1.06, 20.03], [0.14, 14.7, 22.46], [9.04, 4.67, 23.14], [6.72, 3.47, 24.39], [6.78, 0.78, 23.46], [0.0, 6.94, 7.74], [9.11, 11.86, 6.88], [6.83, 11.19, 8.3], [6.83, 8.32, 8.44], [6.83, 7.42, 11.1], [6.83, 12.07, 11.0], [4.55, 11.17, 12.35], [4.55, 8.38, 12.35], [9.11, 7.46, 14.98], [9.11, 12.1, 14.98], [6.83, 11.17, 16.29], [6.83, 8.38, 16.29], [6.83, 7.46, 18.92], [6.83, 12.1, 18.92], [4.55, 11.24, 20.32], [4.57, 8.46, 20.16], [0.21, 7.49, 22.85], [8.98, 11.96, 23.04], [6.71, 12.94, 24.5], [6.97, 8.19, 24.16], [1.24, 3.14, 49.12], [6.58, 3.13, 48.46], [8.52, 5.62, 47.9], [3.88, 3.13, 47.27], [2.38, 5.61, 46.72], [5.85, 5.61, 45.76], [0.05, 3.13, 45.38], [3.62, 3.13, 44.29], [1.98, 5.61, 43.68], [6.53, 3.13, 43.4], [8.16, 5.62, 42.72], [4.57, 5.6, 41.7], [1.29, 3.15, 41.35], [6.81, 3.13, 40.33], [8.44, 5.62, 39.64], [3.88, 3.14, 39.37], [2.26, 5.61, 38.68], [5.84, 5.63, 37.66], [0.02, 3.12, 37.31], [3.61, 3.14, 36.29], [1.98, 5.61, 35.6], [6.53, 3.13, 35.33], [8.16, 5.62, 34.64], [4.57, 5.6, 33.62], [1.29, 3.15, 33.27], [6.81, 3.13, 32.25], [8.44, 5.62, 31.56], [3.88, 3.14, 31.29], [2.25, 5.57, 30.61], [5.87, 5.63, 29.6], [0.02, 3.12, 29.05], [3.58, 3.14, 28.28], [1.98, 5.43, 27.5], [6.54, 3.31, 27.05], [8.39, 5.98, 26.27], [4.77, 5.98, 25.91], [1.24, 8.09, 49.12], [6.58, 8.09, 48.46], [8.52, 10.57, 47.9], [3.88, 8.09, 47.27], [2.38, 10.57, 46.72], [5.85, 10.57, 45.76], [0.05, 8.09, 45.38], [3.62, 8.09, 44.29], [1.98, 10.57, 43.68], [6.53, 8.09, 43.4], [8.16, 10.58, 42.72], [4.57, 10.56, 41.7], [1.29, 8.11, 41.35], [6.81, 8.09, 40.33], [8.44, 10.57, 39.64], [3.88, 8.09, 39.37], [2.26, 10.57, 38.68], [5.84, 10.58, 37.66], [0.02, 8.08, 37.31], [3.61, 8.1, 36.29], [1.98, 10.57, 35.6], [6.53, 8.09, 35.33], [8.16, 10.58, 34.64], [4.57, 10.56, 33.62], [1.29, 8.11, 33.27], [6.81, 8.09, 32.25], [8.44, 10.57, 31.56], [3.88, 8.09, 31.29], [2.23, 10.62, 30.6], [5.82, 10.58, 29.63], [9.03, 8.08, 29.39], [3.35, 8.1, 28.19], [1.93, 10.7, 27.53], [6.42, 8.12, 27.78], [8.28, 10.3, 26.49], [4.88, 10.23, 25.8], [1.24, 13.05, 49.12], [6.58, 13.05, 48.46], [8.52, 0.66, 47.9], [3.88, 13.05, 47.27], [2.38, 0.66, 46.72], [5.85, 0.66, 45.76], [0.05, 13.05, 45.38], [3.62, 13.05, 44.29], [1.98, 0.66, 43.68], [6.53, 13.05, 43.4], [8.16, 0.66, 42.72], [4.57, 0.64, 41.7], [1.29, 13.06, 41.35], [6.81, 13.05, 40.33], [8.44, 0.66, 39.64], [3.88, 13.05, 39.37], [2.26, 0.65, 38.68], [5.84, 0.67, 37.66], [0.02, 13.04, 37.31], [3.61, 13.06, 36.29], [1.98, 0.66, 35.6], [6.53, 13.05, 35.33], [8.16, 0.66, 34.64], [4.57, 0.64, 33.62], [1.29, 13.06, 33.27], [6.81, 13.05, 32.25], [8.44, 0.66, 31.56], [3.88, 13.05, 31.29], [2.26, 0.66, 30.73], [5.87, 0.63, 29.57], [0.02, 13.12, 29.09], [3.52, 13.06, 28.17], [2.03, 0.69, 27.87], [6.52, 12.95, 27.11], [8.73, 0.69, 26.14], [4.63, 0.72, 25.93]], "relaxed_positions_A": [[4.56, 14.38, 7.74], [4.55, 4.42, 6.88], [2.28, 3.75, 8.3], [2.28, 0.88, 8.44], [2.28, 14.86, 11.1], [2.28, 4.64, 11.0], [0.0, 3.74, 12.35], [0.0, 0.95, 12.35], [4.55, 0.02, 14.98], [4.55, 4.66, 14.98], [2.28, 3.74, 16.29], [2.28, 0.95, 16.29], [2.28, 0.02, 18.92], [2.28, 4.66, 18.92], [0.01, 3.86, 20.4], [0.01, 1.06, 20.04], [4.2, 14.86, 22.48], [4.42, 4.59, 23.02], [1.97, 3.93, 25.12], [2.11, 1.16, 23.87], [4.56, 6.94, 7.74], [4.55, 11.86, 6.88], [2.28, 11.19, 8.3], [2.28, 8.32, 8.44], [2.28, 7.42, 11.1], [2.28, 12.07, 11.0], [0.0, 11.17, 12.35], [0.0, 8.38, 12.35], [4.55, 7.46, 14.98], [4.55, 12.1, 14.98], [2.28, 11.17, 16.29], [2.28, 8.38, 16.29], [2.28, 7.46, 18.92], [2.28, 12.1, 18.92], [9.1, 11.17, 20.31], [0.03, 8.38, 20.22], [4.7, 7.42, 22.64], [4.29, 12.13, 23.06], [1.96, 11.19, 24.81], [2.56, 8.33, 24.21], [0.0, 14.38, 7.74], [9.11, 4.42, 6.88], [6.83, 3.75, 8.3], [6.83, 0.88, 8.44], [6.83, 14.86, 11.1], [6.83, 4.64, 11.0], [4.55, 3.74, 12.35], [4.55, 0.95, 12.35], [9.11, 0.02, 14.98], [9.11, 4.66, 14.98], [6.83, 3.74, 16.29], [6.83, 0.95, 16.29], [6.83, 0.02, 18.92], [6.83, 4.66, 18.92], [4.54, 3.85, 20.32], [4.54, 1.06, 20.02], [0.16, 14.71, 22.48], [9.06, 4.66, 23.16], [6.73, 3.47, 24.42], [6.8, 0.79, 23.45], [0.0, 6.94, 7.74], [9.11, 11.86, 6.88], [6.83, 11.19, 8.3], [6.83, 8.32, 8.44], [6.83, 7.42, 11.1], [6.83, 12.07, 11.0], [4.55, 11.17, 12.35], [4.55, 8.38, 12.35], [9.11, 7.46, 14.98], [9.11, 12.1, 14.98], [6.83, 11.17, 16.29], [6.83, 8.38, 16.29], [6.83, 7.46, 18.92], [6.83, 12.1, 18.92], [4.55, 11.25, 20.35], [4.57, 8.46, 20.12], [0.24, 7.47, 22.84], [8.98, 11.98, 23.05], [6.7, 12.97, 24.51], [6.99, 8.24, 24.07], [1.21, 3.15, 49.18], [6.55, 3.15, 48.51], [8.49, 5.63, 47.95], [3.85, 3.15, 47.33], [2.36, 5.63, 46.78], [5.82, 5.63, 45.82], [0.02, 3.15, 45.43], [3.59, 3.14, 44.35], [1.95, 5.63, 43.74], [6.51, 3.15, 43.46], [8.13, 5.63, 42.78], [4.54, 5.61, 41.75], [1.26, 3.16, 41.41], [6.78, 3.14, 40.38], [8.41, 5.63, 39.69], [3.86, 3.15, 39.43], [2.23, 5.63, 38.74], [5.81, 5.64, 37.71], [-0.01, 3.14, 37.36], [3.58, 3.16, 36.34], [1.95, 5.63, 35.66], [6.51, 3.15, 35.38], [8.13, 5.63, 34.7], [4.54, 5.61, 33.67], [1.26, 3.16, 33.33], [6.78, 3.14, 32.3], [8.41, 5.63, 31.62], [3.86, 3.15, 31.35], [2.21, 5.58, 30.66], [5.86, 5.66, 29.66], [-0.01, 3.15, 29.07], [3.57, 3.17, 28.33], [1.96, 5.47, 27.53], [6.51, 3.34, 27.07], [8.37, 6.07, 26.28], [4.77, 6.02, 25.9], [1.21, 8.11, 49.18], [6.55, 8.11, 48.51], [8.49, 10.59, 47.95], [3.85, 8.1, 47.33], [2.36, 10.58, 46.78], [5.82, 10.58, 45.82], [0.02, 8.1, 45.43], [3.59, 8.1, 44.35], [1.95, 10.58, 43.74], [6.51, 8.1, 43.46], [8.13, 10.59, 42.78], [4.54, 10.57, 41.75], [1.26, 8.12, 41.41], [6.78, 8.1, 40.38], [8.41, 10.59, 39.69], [3.86, 8.11, 39.43], [2.23, 10.58, 38.74], [5.81, 10.6, 37.71], [-0.01, 8.09, 37.36], [3.58, 8.11, 36.34], [1.95, 10.58, 35.66], [6.51, 8.1, 35.38], [8.13, 10.59, 34.7], [4.54, 10.57, 33.67], [1.26, 8.12, 33.33], [6.78, 8.1, 32.3], [8.41, 10.59, 31.62], [3.86, 8.11, 31.35], [2.2, 10.63, 30.64], [5.82, 10.58, 29.68], [9.01, 8.1, 29.43], [3.37, 8.11, 28.28], [1.92, 10.69, 27.54], [6.42, 8.13, 27.78], [8.26, 10.27, 26.47], [4.89, 10.2, 25.81], [1.21, 13.06, 49.18], [6.55, 13.06, 48.51], [8.49, 0.67, 47.95], [3.85, 13.06, 47.33], [2.36, 0.67, 46.78], [5.82, 0.67, 45.82], [0.02, 13.06, 45.43], [3.59, 13.06, 44.35], [1.95, 0.67, 43.74], [6.51, 13.06, 43.46], [8.13, 0.68, 42.78], [4.54, 0.66, 41.75], [1.26, 13.08, 41.41], [6.78, 13.06, 40.38], [8.41, 0.67, 39.69], [3.86, 13.06, 39.43], [2.23, 0.67, 38.74], [5.81, 0.68, 37.71], [-0.01, 13.05, 37.36], [3.58, 13.07, 36.34], [1.95, 0.67, 35.66], [6.51, 13.06, 35.38], [8.13, 0.68, 34.7], [4.54, 0.66, 33.67], [1.26, 13.08, 33.33], [6.78, 13.06, 32.3], [8.41, 0.67, 31.62], [3.86, 13.06, 31.35], [2.22, 0.68, 30.76], [5.85, 0.64, 29.63], [-0.01, 13.12, 29.11], [3.51, 13.06, 28.21], [2.04, 0.71, 27.86], [6.49, 12.95, 27.13], [8.76, 0.68, 26.15], [4.62, 0.73, 25.95]], "largest_force_eV_per_A": 0.024}, "notes_on_the_results": {"warnings": ["The joined cell has rearranged, moving an atom of Mg in MgTe by 1.8 Å, and another search could end elsewhere."]}, "run_times": ["structure search with the learned potential PET-MAD and D3 (188 atoms): 354 s on 16 vCPUs (Intel Xeon).", "r²SCAN+rVV10 potentials and edges of a bulk crystal in our DFT code, 2 runs (4 to 12 atoms): 13 to 16 s each on 16 vCPUs (AMD EPYC).", "HSE06 band edges of a bulk crystal in our DFT code, 2 runs (4 to 12 atoms): 9 to 11 s each on 16 vCPUs (AMD EPYC).", "r²SCAN+rVV10 relaxation of a slab in our DFT code, 3 runs (80 to 188 atoms): 61 to 757 s each on 16 vCPUs (AMD EPYC, Intel Xeon).", "r²SCAN+rVV10 single point of a slab in our DFT code, 3 runs (80 to 188 atoms): 39 to 431 s each on 16 vCPUs (AMD EPYC, Intel Xeon)."]}